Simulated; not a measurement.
{"formula": "LaPdF7", "space_group": "P2_1/c", "property": "orbital make-up of the electronic states", "method": {"name": "r²SCAN, with Löwdin's projections of the states", "program": "our DFT code", "known_error": "In our tests on 61 crystals, our DFT code and VASP agreed within 0.05 eV on a centre and 1 point on a share nine times in ten, but another choice of orbitals often changes a share by 10 to 60% of itself, and typically moves a centre by 0.1 eV, or by 0.3 for an early metal's d and 0.7 for a metal's p."}, "notes": ["Our DFT code projects the states on free atoms' orbitals, made orthogonal by Löwdin's method, and our own script averages over energy, so counts and shares are approximate.", "A shell's centre is the mean energy of the middle 80% of its filled states, over all its element's atoms, and its marks are the means around their 10% and 90% points. Its count includes its share of the bonds, so a formally empty shell has one too.", "What a shell has below the lowest energy that is counted, as in the 2s bands of N, O and F, is left out, so its count can be short.", "Energies are from the valence-band top, and states are counted down to −12 eV. A shell may have gaps between its marks, so its centre is a mean and needn't be a level. Weight in a distant band can pull a mark far out, and the centre too.", "The shares of the highest filled and the lowest empty state are means over any states that are degenerate with them. Those within 0.3 eV can differ, since a flatter band nearby can outweigh that state.", "The rest of the states lies in shells that aren't named, such as most elements' outer s, or in no orbital, as between the atoms. Most metals' empty p shells aren't projected on, so their neighbours' counts and shares take in part of that weight.", "The d shell of La is wide enough to take in part of the neighbours' states, so its weight in the filled states can be too high.", "The f shell of La is empty in the free atom, so its count is mixed in from other states, and its weight in the filled states depends much on the projection.", "The remaining notes are on the crystal's structure and ground state.", "In our tests on compounds of Rh, Ir, Pd, Pt or Au with oxygen or a halogen, the gap in r²SCAN was typically 30 to 50% narrower than HSE06's, which may itself be too wide."], "structure": {"cell": {"a": 9.208, "b": 5.572, "c": 12.336, "beta": 118.45}, "sites": [["La", "4e", 0.1903, 0.2375, 0.2635], ["Pd", "4e", 0.2736, 0.7439, 0.0421], ["F", "4e", 0.0379, 0.7432, 0.9531], ["F", "4e", 0.0379, 0.6121, 0.7291], ["F", "4e", 0.2619, 0.5674, 0.1707], ["F", "4e", 0.2796, 0.05, 0.4641], ["F", "4e", 0.2725, 0.0341, 0.1241], ["F", "4e", 0.2894, 0.5764, 0.4162], ["F", "4e", 0.4906, 0.2353, 0.3652]], "relaxed_in": "r²SCAN", "starting_structure": "a guess, made by putting other elements into another crystal's structure, and relaxing or resizing it with learned potentials"}, "values": {"filled_shells": {"La 5d": {"electrons_per_atom": 0.9, "centre_eV": -2.87, "lower_mark_eV": -5.2, "upper_mark_eV": -1.3}, "La 4f": {"electrons_per_atom": 0.2, "centre_eV": -2.12, "lower_mark_eV": -4.2, "upper_mark_eV": -0.9}, "Pd 4d": {"electrons_per_atom": 7.5, "centre_eV": -3.29, "lower_mark_eV": -5.8, "upper_mark_eV": -0.2}, "F 2p": {"electrons_per_atom": 5.5, "centre_eV": -2.37, "lower_mark_eV": -4.8, "upper_mark_eV": -0.9}}, "shares_within_0.3_eV_of_the_valence_band_top_percent": {"F 2p": 56, "Pd 4d": 41, "the rest": 2}, "shares_within_0.3_eV_of_the_conduction_band_bottom_percent": {"Pd 4d": 50, "F 2p": 41, "La 5d": 2, "La 4f": 1, "the rest": 6}, "shares_of_the_highest_filled_state_percent": {"F 2p": 59, "Pd 4d": 39, "the rest": 1}, "shares_of_the_lowest_empty_state_percent": {"Pd 4d": 51, "F 2p": 39, "La 5d": 3, "the rest": 7}}, "ground_state": {"method": "r²SCAN", "program": "our DFT code", "energy_above_hull_meV_per_atom": 0, "magnetic_order": "none"}, "run_times": {"this_property": ["Our DFT code, r²SCAN single point with density of states (36 atoms, 45 k-points, 350-point k-mesh for the density of states): 93 s on 16 vCPUs (AMD EPYC)."]}}